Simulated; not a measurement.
{"reaction": "ScCp2Cl + HCOOH → Sc(HCOO)Cp2 + HCl", "what": "Protolysis in the gas: the HCOO of HCOOH takes the place of Cl on Sc, and that leaves with its H.", "abbreviations": {"Cp": "cyclopentadienyl, C5H5", "HCOO": "formate"}, "about": "One reaction of two uncharged molecules in the gas. The first is a precursor for atomic layer or chemical vapour deposition, a fragment of one or the product of its earlier exchanges, and the other a co-reactant, etchant, by-product or radical that it may meet. Such reactions run where doses overlap, and are only analogues of those on a surface. The reaction was listed by rule, so the same pair may react faster in another way, and its molecules may never have been made. Each is taken as a monomer, though some, such as BH3 and many of Al's, dimerise. Formulas show which atoms are joined, and no multiple bonds.", "method": {"program": "PySCF 2.15.1, in Gaussian basis sets with density fitting. Elements beyond Kr have scalar-relativistic core potentials, and lighter ones no relativity.", "search": "The learned potential OrbMol-v2 searched each molecule's shapes, conformers and spins. It sought the path from random guesses with the bonds half made, and by drawing the free molecules together, and followed each saddle down on both sides. Isomers of one complex are taken to interconvert freely.", "structures": "The lowest few forms of each molecule and the lowest path's saddles were relaxed in ωB97X-D3(BJ), in def2-TZVP with def2-SVP on C and H. So were that path's intermediates, and the reactants' complex and the deepest one where the potential binds them by over 34 kJ/mol, in one whole spin. That functional also gave the harmonic vibrations (by finite differences), the dipoles, the Mayer bond orders and the Hirshfeld charges, whose free atoms are spherical, spin-restricted Hartree–Fock ones.", "energies": "Single points on those structures in def2-TZVPD, with no counterpoise correction. ωB97M-V is the main method, and each molecule has the spin that is lowest in it. Open shells are unrestricted, and so is a singlet saddle, pair's complex or molecule with a partly filled d shell, where ωB97X-D3(BJ) finds that lower. Those states were tested for stability only in that functional, from which the others start. The d⁰ molecules of Cr, Ru and Os were tested too, unless a doubt says otherwise, but are taken as open shells only where all four functionals prefer that by 8 kJ/mol or more, since exact exchange favours it. Other singlet molecules are restricted and untested. r²SCAN has no exact exchange, and usually puts barriers too low. Spin–orbit coupling is left out, but for the levels of free O, OH and halogen atoms, which are from separate first-order PBE0 runs in our DFT code.", "thermal_terms": "Ideal gases at 1 bar, of rigid rotors with unscaled harmonic vibrations, each in one conformer. The entropy of modes under about 100 cm⁻¹ is damped by Grimme's formula. All the methods share these terms.", "rates": "Transition-state theory from the free reactants over each saddle, with Eckart's tunnelling. That is in series with their meeting, as hard spheres 5 Å across, and with the products' parting, by detailed balance with such a meeting (or for a single product, with its falling apart at kT/h). They're forward rates, in the limit of high pressure, with any complex in a steady state. An error of 10 kJ/mol changes one eightfold at 300 °C. The shared entropies' error can be tenfold too, and isn't in the spread."}, "known_errors": ["Against measurements on small molecules, ωB97M-V missed three of our five marks. Its reaction enthalpies are off by 7 kJ/mol on average (8%) in 27 cases with no transition metal, which passed, and by 20 (24%) in 14 with one, which missed. Its 16 rates of abstraction are off threefold on average, which passed. Its 12 other rates are off twentyfold, and their changes between like cases by 106%, which missed. The worst are its only two of transition metals: Ti(NMe2)4 with NH3 is ten million times too slow, for no known reason, and Fe(CO)4 with H2, which changes spin, 20,000 times too fast. Its 20 activation energies are off by 7 kJ/mol (42%), which missed. In that order CCSD(T), which lacks that Ti case, is off by 6%, 16%, elevenfold, eightfold and 21%. Four more cases have no calculated rate. Nearly all the rates are of silanes and germanes, and none is of Mo, W, Ru, Rh or Ir, nor of an exchange between centres, a silylation, an addition to an oxo or a transfer of O.", "In 47 random cases with a rate, most of them small, a separate search from other random starts gave one over ten times higher in 1 (2%), by 300,000 times, and over ten times lower in 2.", "DFT refines only the potential's lowest saddle for a stage, unless that fails. "], "molecules": {"ScCp2Cl": {"spin": "singlet", "reacting_bonds": ["Sc–Cl 2.37 Å, order 1.00"], "charges_e": ["Sc +0.44"], "dipole_D": 3.62, "symmetry_number": 1}, "HCOOH": {"spin": "singlet", "reacting_bonds": ["H–O 0.97 Å, order 0.95"], "dipole_D": 1.52, "symmetry_number": 1}, "Sc(HCOO)Cp2": {"spin": "singlet", "reacting_bonds": ["Sc–O 2.19 Å, order 0.54; summed over that group's 2 donor atoms, 1.07"], "charges_e": ["Sc +0.45"], "dipole_D": 0.6, "symmetry_number": 2}, "HCl": {"spin": "singlet", "reacting_bonds": ["H–Cl 1.28 Å, order 0.99"], "dipole_D": 1.26, "symmetry_number": 1}}, "reaction_enthalpy_at_298_K_kJ_mol": {"ωB97M-V": -31.7, "PW6B95-D3(BJ)": -28.9, "PBE0-D3(BJ)": -22.6, "r²SCAN-D4": -33.0, "range": "10.4 kJ/mol, 36% of their mean size", "signs": "agree"}, "of_which_zero_point_kJ_mol": -10.7, "ωB97M-V_reaction_free_energy_at_1_bar_kJ_mol": {"100 °C": -15.9, "200 °C": -12.0, "300 °C": -8.3, "400 °C": -4.8}, "paths": [{"whole_spin": "singlet", "tries": 208, "path": "The lowest found. A lower one may exist.", "stages": [{"saddle_between": "the reactants' complex and the products' complex, by descents on the potential, whose saddle is like this one", "imaginary_mode_cm-1": "159i", "enthalpy_over_the_free_reactants_at_298_K_kJ_mol": {"ωB97M-V": -29.0, "PW6B95-D3(BJ)": -29.3, "PBE0-D3(BJ)": -26.3, "r²SCAN-D4": -36.2, "range": "9.9 kJ/mol, 33% of their mean size", "signs": "agree"}, "of_which_zero_point_kJ_mol": -6.3, "entropy_at_298_K_J_mol_K": -188.2, "parting": ["Sc–Cl 2.90 Å, order 0.36", "H–O 1.53 Å, order 0.09"], "forming": ["Sc–O 2.19 Å, order 0.52; summed over that group's 2 donor atoms, 0.78", "H–Cl 1.34 Å, order 0.81"], "charge_on_the_first_reactants_atoms_e": 0.16, "structure_Å": "Sc 0.00 0.00 0.00; C -0.43 -1.96 1.42; H -1.35 -2.53 1.27; C 0.81 -2.21 0.78; H 1.00 -2.99 0.05; C 1.73 -1.23 1.21; H 2.77 -1.14 0.89; C 1.07 -0.40 2.16; H 1.50 0.45 2.69; C -0.26 -0.85 2.28; H -1.04 -0.40 2.90; C -0.40 2.34 -0.67; H -1.43 2.71 -0.66; C 0.49 2.35 0.43; H 0.28 2.75 1.42; C 1.71 1.76 0.01; H 2.61 1.63 0.62; C 1.56 1.35 -1.33; H 2.31 0.84 -1.94; C 0.24 1.70 -1.75; H -0.19 1.51 -2.73; Cl 0.48 -1.58 -2.39; O -2.12 0.35 0.40; C -2.71 -0.28 -0.50; H -3.82 -0.28 -0.52; O -2.11 -0.94 -1.40; H -0.81 -1.38 -2.08"}], "lowest_complexes_found": [{"what": "the reactants' complex", "enthalpy_over_the_free_reactants_at_298_K_kJ_mol": {"ωB97M-V": -110.4, "PW6B95-D3(BJ)": -107.4, "PBE0-D3(BJ)": -109.3, "r²SCAN-D4": -114.7, "range": "7.3 kJ/mol, 7% of their mean size", "signs": "agree"}, "entropy_at_298_K_J_mol_K": -180.3, "parting": ["Sc–Cl 2.48 Å, order 0.76", "H–O 1.02 Å, order 0.81"], "forming": ["Sc–O 2.22 Å, order 0.32", "H–Cl 1.94 Å, order 0.21"], "charge_on_the_first_reactants_atoms_e": -0.11}]}], "rates": {"°C": [100, 200, 300, 400], "log10_rate_constant_cm3_per_molecule_and_s": {"ωB97M-V": [-12.2, -12.9, -13.3, -13.6], "PW6B95-D3(BJ)": [-12.2, -12.9, -13.3, -13.5], "PBE0-D3(BJ)": [-12.6, -13.2, -13.5, -13.8], "r²SCAN-D4": [-11.2, -12.1, -12.6, -13.0], "range": [1.4, 1.1, 0.9, 0.8]}, "ωB97M-V_log10_chance_per_collision": [-2.8, -3.5, -4.0, -4.2], "ωB97M-V_limited_at_300_°C_by": "a saddle", "ωB97M-V_tunnelling_factor_at_the_highest_saddle": [1.0, 1.0, 1.0, 1.0]}, "doubts": ["Some of these results are doubtful; see the notes after them."], "notes_on_the_results": {"doubts": ["Its highest saddle lies below the free reactants in electronic energy, where transition-state theory overstates the rate. No barrier was sought on the way into the complex before it."]}, "run_times": ["search over shapes, conformers and spins, with the learned potential OrbMol-v2, 3 runs (2 to 22 atoms): 10 to 123 s each on 4 vCPUs (AMD EPYC).", "ωB97X-D3(BJ) relaxations and vibrations, and single points in four functionals, in PySCF (22 atoms): 3,565 s on 8 vCPUs (AMD EPYC).", "ωB97X-D3(BJ) relaxations and vibrations, and single points in four functionals, in PySCF, 2 runs (2 to 5 atoms): 8 to 63 s each on 4 vCPUs (AMD EPYC).", "search over shapes, conformers and spins, with the learned potential OrbMol-v2 (25 atoms): 106 s on 16 vCPUs (Intel Xeon).", "ωB97X-D3(BJ) relaxations and vibrations, and single points in four functionals, in PySCF (25 atoms): 2,720 s on 16 vCPUs (AMD EPYC).", "search for a reaction's path, with the learned potential OrbMol-v2, 2 runs (27 atoms): 1,702 to 2,544 s each on 16 vCPUs (AMD EPYC).", "ωB97X-D3(BJ) saddle search and vibrations, and single points in four functionals, in PySCF (27 atoms): 3,790 s on 16 vCPUs (AMD EPYC).", "ωB97X-D3(BJ) relaxation of a complex, its vibrations, and single points in four functionals, in PySCF (27 atoms): 3,973 s on 16 vCPUs (AMD EPYC)."]}